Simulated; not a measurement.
{"series": "The cleavage of 1T-SnS2", "what_changes": "the plane", "about": "These values are gathered from the members' own records, and the series may have further members that aren't given here. A pair of members is compared in the methods that have both. The methods disagree on it if two put it in opposite orders, each by more than any stated margin, and it's otherwise too close to tell if one is within that margin. Signs are counted likewise. A percentage is null where the mean size is within the margin. Agreement between methods doesn't show that they're right.", "quantities": [{"quantity": "the lowest relaxed work of separation, in J/m²", "methods_and_checks": ["The work of separation is the energy to part the crystal at a cut, per unit area, and so is the sum of the two new faces' energies. The rigid one moves the two sides apart with no atom relaxed, and the traction is its slope with the opening. r²SCAN+rVV10 relaxed a member in VASP 6.6.1 (a patched build), and any other functional is a single point on its structures, strained to its own lattice but for HSE06 and r²SCAN+rVV10. On the cases calculated so far, the main method missed its check against published measurements, most of them taken from abstracts or at second hand: Griffith's toughness was off by 31% (0.18 MPa√m) at the median of 37 measured planes of brittle crystals, and too low in 25, and the order was right in 92% of the pairs whose measurements differ by over 30%. The plane of lowest toughness was one that is seen to cleave most readily in 36 of 47 crystals. "], "members": [{"member": "(0 0 0 1)", "r2SCAN+rVV10": 0.28}, {"member": "(1 0 -1 0)", "r2SCAN+rVV10": 1.141, "rev-vdW-DF2": 1.045, "optB88-vdW": 1.069}]}, {"quantity": "the rigid work of separation, in J/m²", "methods_and_checks": ["The work of separation is the energy to part the crystal at a cut, per unit area, and so is the sum of the two new faces' energies. The rigid one moves the two sides apart with no atom relaxed, and the traction is its slope with the opening. r²SCAN+rVV10 relaxed a member in VASP 6.6.1 (a patched build), and any other functional is a single point on its structures, strained to its own lattice but for HSE06 and r²SCAN+rVV10. On the cases calculated so far, the main method missed its check against published measurements, most of them taken from abstracts or at second hand: Griffith's toughness was off by 31% (0.18 MPa√m) at the median of 37 measured planes of brittle crystals, and too low in 25, and the order was right in 92% of the pairs whose measurements differ by over 30%. The plane of lowest toughness was one that is seen to cleave most readily in 36 of 47 crystals. "], "members": [{"member": "(0 0 0 1)", "r2SCAN+rVV10": 0.28}, {"member": "(1 0 -1 0)", "r2SCAN+rVV10": 1.768, "rev-vdW-DF2": 1.532, "optB88-vdW": 1.549}]}, {"quantity": "the peak of the rigid traction, in GPa", "methods_and_checks": ["The work of separation is the energy to part the crystal at a cut, per unit area, and so is the sum of the two new faces' energies. The rigid one moves the two sides apart with no atom relaxed, and the traction is its slope with the opening. r²SCAN+rVV10 relaxed a member in VASP 6.6.1 (a patched build), and any other functional is a single point on its structures, strained to its own lattice but for HSE06 and r²SCAN+rVV10. On the cases calculated so far, the main method missed its check against published measurements, most of them taken from abstracts or at second hand: Griffith's toughness was off by 31% (0.18 MPa√m) at the median of 37 measured planes of brittle crystals, and too low in 25, and the order was right in 92% of the pairs whose measurements differ by over 30%. The plane of lowest toughness was one that is seen to cleave most readily in 36 of 47 crystals. "], "members": [{"member": "(0 0 0 1)", "r2SCAN+rVV10": 1.29}, {"member": "(1 0 -1 0)", "r2SCAN+rVV10": 12.4, "rev-vdW-DF2": 10.7, "optB88-vdW": 10.4}]}, {"quantity": "Griffith's toughness at its least, in MPa√m", "methods_and_checks": ["The work of separation is the energy to part the crystal at a cut, per unit area, and so is the sum of the two new faces' energies. The rigid one moves the two sides apart with no atom relaxed, and the traction is its slope with the opening. r²SCAN+rVV10 relaxed a member in VASP 6.6.1 (a patched build), and any other functional is a single point on its structures, strained to its own lattice but for HSE06 and r²SCAN+rVV10. On the cases calculated so far, the main method missed its check against published measurements, most of them taken from abstracts or at second hand: Griffith's toughness was off by 31% (0.18 MPa√m) at the median of 37 measured planes of brittle crystals, and too low in 25, and the order was right in 92% of the pairs whose measurements differ by over 30%. The plane of lowest toughness was one that is seen to cleave most readily in 36 of 47 crystals. "], "members": [{"member": "(0 0 0 1)", "r2SCAN+rVV10": 0.089}, {"member": "(1 0 -1 0)", "r2SCAN+rVV10": 0.268}]}]}